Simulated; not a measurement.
{"material": "P-3m1 La₂O₃(0001) on P6₃/mmc GaS(0001)", "family": "junctions of semiconductors and insulators", "design": {"substrate": "GaS", "film": "La2O3", "fit": 1}, "method": "One abrupt interface between two stoichiometric slabs in vacuum, at 0 K, with the film strained to the substrate. Indices are on the axes of each space group's standard setting. Each crystal was relaxed beforehand in r²SCAN+rVV10 in VASP. The learned potential PET-MAD ranked its faces and endings, and with D3 chose the arrangement, and but for magnetic metals and some other magnets set the film's thinning and inner displacements and each slab's far face, which DFT holds as they are. r²SCAN+rVV10 in our DFT code (PAW, 480 eV, dipole correction) relaxed up to 6 Å on each side of the interface, and the same atoms of each slab alone, for up to three pairs of endings. The values are those of the pair with the highest work of separation less the cost of its two cuts, which is the potential's less what the bare slabs gain in DFT. Band edges are those of the unstrained bulk crystals in HSE06, plus any spin–orbit shift from r²SCAN in VASP, lined up by the atoms' potentials in each slab's middle, and followed to the interface along any field there.", "check_against_measurements": {"summary": "The valence offsets were compared with published measurements on 103 pairs, whatever face was measured, and the conduction offsets on 40, many of them derived from measured gaps. They were 0.91 and 0.93 eV off (root mean square). Half of the valence offsets were within 0.38 eV, but 19 missed by over 1 eV, and the worst by 3.9 eV. Sorted afterwards, those with a face that is said to be made neutral by a partly filled plane, or with a warning of a field, did no better than predicting no change, and those with a gap of over 6 eV were about 1.2 eV off. The work and the dipole are unchecked. About a fifth of the library was added after this comparison: most of its magnets, ordered alloys and semimetals, every crystal of over 24 atoms, and those with Pr, Nd or a noble gas.", "properties": {"valence offset": {"bar": "missed, with a mean error in a change of 0.92 eV, against a bar of 0.35 and 1.76 for predicting no change", "least_change_taken_as_resolved": "0.95 eV"}, "conduction offset": {"bar": "missed, with a mean error in a change of 0.70 eV, against a bar of 0.35 and 1.42 for predicting no change", "least_change_taken_as_resolved": "0.95 eV"}}}, "warnings": ["Nothing tests how far the two crystals would react in time, or whether this interface could be grown. Other faces, endings or oxygen contents can give very different values."], "substrate": {"formula": "GaS", "space_group": "P6_3/mmc", "lattice_lengths_A": [3.578, 3.578, 15.471], "face": "(0001)", "cells_in_the_ending": 1, "outer_planes_before_relaxing": "S, Ga at 1.1 Å", "on_the_relaxed_bare_face": "each element's outermost atom lies at a depth of 0.0 Å for S and 1.1 Å for Ga", "hse06_gap_eV": 2.28, "r2scan_rvv10_gap_without_spin_orbit_coupling_eV": 1.82, "spin_orbit_coupling_included": true, "bare_ionisation_energy_eV": 6.06, "bare_electron_affinity_eV": 3.79}, "film": {"formula": "La2O3", "space_group": "P-3m1", "lattice_lengths_A": [3.924, 3.924, 6.077], "face": "(0001)", "cells_in_the_ending": 1, "outer_planes_before_relaxing": "O, La at 0.7 Å, O at 2.1 Å", "on_the_relaxed_bare_face": "each element's outermost atom lies at a depth of 0.0 Å for O and 0.6 Å for La", "note": "The lattice lengths are the unstrained crystal's, and the bare levels the strained film's.", "hse06_gap_eV": 5.27, "r2scan_rvv10_gap_without_spin_orbit_coupling_eV": 4.18, "spin_orbit_coupling_included": true, "bare_ionisation_energy_eV": 5.97, "bare_electron_affinity_eV": 0.7}, "fit": "7 cells of La₂O₃(0001) on 9 of GaS(0001), with [1-540] along [11-20], in 99.8 Å² and 213 atoms; the film is strained by +3.4% and +3.4% in the plane and −4.5% along its normal", "values": {"valence_offset_eV": 0.11, "conduction_offset_eV": 3.11, "work_of_separation_J_per_m2": 0.31, "shortest_distance_across_A": 3.06, "interface_dipole_eV": 0.02, "alignment": "between types I and II, as the two valence edges are nearly level"}, "standard_errors": {}, "definitions": {"valence_offset_eV": "The film's valence edge less the substrate's.", "conduction_offset_eV": "The film's conduction edge less the substrate's.", "work_of_separation_J_per_m2": "The energy to part the interface into two relaxed slabs, with the film still strained.", "shortest_distance_across_A": "The shortest distance between an atom of the substrate and one of the film.", "interface_dipole_eV": "How far joining raises the film's levels against the substrate's, from where a common vacuum level puts them."}, "search": ["the learned potential PET-MAD, with D3's dispersion, relaxed 32 placings, and has a work of separation of 0.50 J/m² for this one", "GaS ends, before relaxing and in one cell of its face, in S, Ga at 1.1 Å", "La₂O₃ ends, before relaxing and in one cell of its face, in O, La at 0.7 Å, O at 2.1 Å"], "other_endings": [], "bonding": "shortest distance across 3.06 Å (O–S, the film's atom first); contacts within 1.17 times their covalent radii and 0.7 Å of both atoms' shortest: La–S 4.0 per nm² at 3.47–3.59 Å", "structure": {"cell_A": [[10.735, 0.0, 0.0], [-5.368, 9.297, 0.0], [0.0, 0.0, 51.84]], "symbols": "S Ga Ga S S Ga Ga S S Ga Ga S S Ga Ga S S Ga Ga S S Ga Ga S S Ga Ga S S Ga Ga S S Ga Ga S S Ga Ga S S Ga Ga S S Ga Ga S S Ga Ga S S Ga Ga S S Ga Ga S S Ga Ga S S Ga Ga S S Ga Ga S S Ga Ga S S Ga Ga S S Ga Ga S S Ga Ga S S Ga Ga S S Ga Ga S S Ga Ga S S Ga Ga S S Ga Ga S O La O La O O La O La O O La O La O O La O La O O La O La O O La O La O O La O La O O La O La O O La O La O O La O La O O La O La O O La O La O O La O La O O La O La O O La O La O O La O La O O La O La O O La O La O O La O La O O La O La O O La O La O", "substrate_atoms": 108, "positions_from_the_learned_potential_A": [[0.0, 2.07, 6.68], [1.79, 1.04, 7.76], [1.79, 1.03, 10.2], [0.0, 2.07, 11.28], [1.79, 1.03, 14.43], [0.0, 2.07, 15.51], [0.0, 2.07, 17.94], [1.79, 1.03, 19.02], [0.0, 2.07, 22.17], [1.79, 1.04, 23.23], [1.79, 1.05, 25.67], [-0.05, 2.03, 26.74], [-1.79, 5.17, 6.68], [-0.0, 4.13, 7.76], [0.0, 4.13, 10.2], [-1.79, 5.16, 11.28], [0.0, 4.13, 14.43], [-1.79, 5.16, 15.51], [-1.79, 5.16, 17.94], [0.0, 4.13, 19.02], [-1.79, 5.16, 22.17], [0.0, 4.13, 23.24], [0.01, 4.11, 25.69], [-1.78, 5.15, 26.79], [-3.58, 8.27, 6.68], [-1.79, 7.23, 7.76], [-1.79, 7.23, 10.2], [-3.58, 8.26, 11.28], [-1.79, 7.23, 14.43], [-3.58, 8.26, 15.51], [-3.58, 8.26, 17.94], [-1.79, 7.23, 19.02], [-3.58, 8.26, 22.17], [-1.79, 7.23, 23.23], [-1.76, 7.22, 25.68], [-3.54, 8.29, 26.76], [3.58, 2.07, 6.68], [5.37, 1.04, 7.76], [5.37, 1.03, 10.2], [3.58, 2.07, 11.28], [5.37, 1.03, 14.43], [3.58, 2.07, 15.51], [3.58, 2.07, 17.94], [5.37, 1.03, 19.02], [3.58, 2.07, 22.17], [5.37, 1.03, 23.23], [5.35, 1.02, 25.68], [3.58, 2.07, 26.76], [1.79, 5.17, 6.68], [3.58, 4.13, 7.76], [3.58, 4.13, 10.2], [1.79, 5.16, 11.28], [3.58, 4.13, 14.43], [1.79, 5.16, 15.51], [1.79, 5.16, 17.94], [3.58, 4.13, 19.02], [1.79, 5.16, 22.17], [3.58, 4.13, 23.24], [3.59, 4.13, 25.68], [1.8, 5.15, 26.8], [0.0, 8.27, 6.68], [1.79, 7.23, 7.76], [1.79, 7.23, 10.2], [0.0, 8.26, 11.28], [1.79, 7.23, 14.43], [0.0, 8.26, 15.51], [0.0, 8.26, 17.94], [1.79, 7.23, 19.02], [0.0, 8.26, 22.17], [1.8, 7.23, 23.24], [1.82, 7.2, 25.68], [0.04, 8.23, 26.75], [7.16, 2.07, 6.68], [8.95, 1.04, 7.76], [8.95, 1.03, 10.2], [7.16, 2.07, 11.28], [8.95, 1.03, 14.43], [7.16, 2.07, 15.51], [7.16, 2.07, 17.94], [8.95, 1.03, 19.02], [7.16, 2.07, 22.17], [8.94, 1.03, 23.24], [8.91, 1.02, 25.68], [7.12, 2.07, 26.77], [5.37, 5.17, 6.68], [7.16, 4.13, 7.76], [7.16, 4.13, 10.2], [5.37, 5.16, 11.28], [7.16, 4.13, 14.43], [5.37, 5.16, 15.51], [5.37, 5.16, 17.94], [7.16, 4.13, 19.02], [5.37, 5.16, 22.17], [7.16, 4.13, 23.23], [7.16, 4.14, 25.67], [5.39, 5.21, 26.73], [3.58, 8.27, 6.68], [5.37, 7.23, 7.76], [5.37, 7.23, 10.2], [3.58, 8.26, 11.28], [5.37, 7.23, 14.43], [3.58, 8.26, 15.51], [3.58, 8.26, 17.94], [5.37, 7.23, 19.02], [3.58, 8.26, 22.17], [5.37, 7.24, 23.24], [5.39, 7.28, 25.68], [3.57, 8.26, 26.8], [1.93, 0.44, 45.16], [1.16, 2.65, 44.62], [3.47, 2.22, 43.16], [1.93, 0.44, 41.76], [1.16, 2.66, 41.15], [1.93, 0.45, 39.38], [1.16, 2.66, 38.78], [3.46, 2.22, 37.37], [1.93, 0.45, 35.96], [1.16, 2.66, 35.35], [1.9, 0.42, 33.69], [1.21, 2.62, 32.98], [3.42, 2.31, 31.55], [1.94, 0.45, 29.93], [1.32, 2.72, 29.29], [-1.14, 3.1, 45.16], [-1.9, 5.31, 44.62], [0.4, 4.88, 43.16], [-1.14, 3.1, 41.76], [-1.9, 5.32, 41.15], [-1.14, 3.1, 39.38], [-1.9, 5.32, 38.78], [0.4, 4.87, 37.37], [-1.14, 3.1, 35.96], [-1.91, 5.32, 35.35], [-1.22, 3.08, 33.53], [-1.91, 5.24, 32.86], [0.65, 4.42, 31.54], [-0.81, 3.06, 30.08], [-1.9, 5.38, 30.35], [3.46, 8.41, 45.16], [8.07, 1.33, 44.62], [-0.37, 0.9, 43.16], [3.46, 8.41, 41.76], [8.07, 1.33, 41.15], [3.46, 8.41, 39.38], [8.07, 1.33, 38.78], [-0.37, 0.89, 37.37], [3.46, 8.41, 35.96], [8.06, 1.33, 35.35], [3.47, 8.42, 33.09], [7.89, 1.44, 32.88], [0.03, 1.07, 31.35], [3.61, 8.47, 30.3], [8.23, 1.32, 29.94], [6.53, 5.76, 45.16], [5.76, 7.97, 44.62], [-2.67, 7.54, 43.16], [6.53, 5.76, 41.76], [5.77, 7.97, 41.15], [6.53, 5.76, 39.38], [5.76, 7.97, 38.78], [-2.67, 7.53, 37.37], [6.53, 5.76, 35.96], [5.76, 7.97, 35.35], [6.64, 5.83, 33.58], [5.92, 7.97, 32.91], [-2.63, 8.04, 31.51], [6.37, 5.63, 30.02], [5.72, 7.91, 29.66], [5.76, 1.77, 45.16], [5.0, 3.98, 44.62], [7.3, 3.55, 43.16], [5.76, 1.77, 41.76], [5.0, 3.99, 41.15], [5.76, 1.77, 39.38], [5.0, 3.99, 38.78], [7.3, 3.54, 37.37], [5.76, 1.77, 35.96], [5.0, 3.99, 35.35], [5.74, 1.79, 33.7], [5.01, 3.99, 32.96], [6.94, 3.4, 31.65], [5.79, 1.79, 29.99], [4.95, 3.9, 29.41], [-0.37, 7.08, 45.16], [-1.14, 9.29, 44.62], [1.16, 8.87, 43.16], [-0.37, 7.08, 41.76], [4.23, 0.0, 41.15], [-0.37, 7.09, 39.38], [4.23, 0.0, 38.78], [1.16, 8.86, 37.37], [-0.37, 7.09, 35.96], [4.23, 0.0, 35.35], [-0.36, 7.0, 33.42], [4.18, 0.1, 32.97], [0.71, 9.19, 31.49], [-0.46, 7.42, 30.18], [4.21, 0.09, 29.33], [2.7, 4.43, 45.16], [1.93, 6.64, 44.62], [4.23, 6.21, 43.16], [2.69, 4.43, 41.76], [1.93, 6.65, 41.15], [2.7, 4.43, 39.38], [1.93, 6.64, 38.78], [4.23, 6.2, 37.37], [2.7, 4.43, 35.96], [1.93, 6.64, 35.35], [2.71, 4.48, 33.63], [1.89, 6.52, 32.86], [4.58, 5.93, 31.49], [2.73, 4.32, 30.09], [1.93, 6.79, 30.28]], "relaxed_positions_A": [[0.0, 2.07, 6.68], [1.79, 1.04, 7.76], [1.79, 1.03, 10.2], [0.0, 2.07, 11.28], [1.79, 1.03, 14.43], [0.0, 2.07, 15.51], [0.0, 2.07, 17.94], [1.79, 1.03, 19.02], [0.0, 2.07, 22.17], [1.79, 1.04, 23.24], [1.8, 1.04, 25.68], [-0.03, 2.04, 26.74], [-1.79, 5.17, 6.68], [-0.0, 4.13, 7.76], [0.0, 4.13, 10.2], [-1.79, 5.16, 11.28], [0.0, 4.13, 14.43], [-1.79, 5.16, 15.51], [-1.79, 5.16, 17.94], [0.0, 4.13, 19.02], [-1.79, 5.16, 22.17], [0.01, 4.13, 23.24], [0.02, 4.11, 25.67], [-1.78, 5.15, 26.72], [-3.58, 8.27, 6.68], [-1.79, 7.23, 7.76], [-1.79, 7.23, 10.2], [-3.58, 8.26, 11.28], [-1.79, 7.23, 14.43], [-3.58, 8.26, 15.51], [-3.58, 8.26, 17.94], [-1.79, 7.23, 19.02], [-3.58, 8.26, 22.17], [-1.79, 7.23, 23.24], [-1.77, 7.23, 25.67], [-3.54, 8.27, 26.75], [3.58, 2.07, 6.68], [5.37, 1.04, 7.76], [5.37, 1.03, 10.2], [3.58, 2.07, 11.28], [5.37, 1.03, 14.43], [3.58, 2.07, 15.51], [3.58, 2.07, 17.94], [5.37, 1.03, 19.02], [3.58, 2.07, 22.17], [5.36, 1.03, 23.25], [5.34, 1.03, 25.7], [3.57, 2.08, 26.78], [1.79, 5.17, 6.68], [3.58, 4.13, 7.76], [3.58, 4.13, 10.2], [1.79, 5.16, 11.28], [3.58, 4.13, 14.43], [1.79, 5.16, 15.51], [1.79, 5.16, 17.94], [3.58, 4.13, 19.02], [1.79, 5.16, 22.17], [3.58, 4.13, 23.25], [3.6, 4.13, 25.69], [1.8, 5.15, 26.76], [0.0, 8.27, 6.68], [1.79, 7.23, 7.76], [1.79, 7.23, 10.2], [0.0, 8.26, 11.28], [1.79, 7.23, 14.43], [0.0, 8.26, 15.51], [0.0, 8.26, 17.94], [1.79, 7.23, 19.02], [0.0, 8.26, 22.17], [1.79, 7.23, 23.25], [1.8, 7.21, 25.68], [0.02, 8.24, 26.76], [7.16, 2.07, 6.68], [8.95, 1.04, 7.76], [8.95, 1.03, 10.2], [7.16, 2.07, 11.28], [8.95, 1.03, 14.43], [7.16, 2.07, 15.51], [7.16, 2.07, 17.94], [8.95, 1.03, 19.02], [7.16, 2.07, 22.17], [8.94, 1.03, 23.24], [8.92, 1.03, 25.67], [7.13, 2.08, 26.75], [5.37, 5.17, 6.68], [7.16, 4.13, 7.76], [7.16, 4.13, 10.2], [5.37, 5.16, 11.28], [7.16, 4.13, 14.43], [5.37, 5.16, 15.51], [5.37, 5.16, 17.94], [7.16, 4.13, 19.02], [5.37, 5.16, 22.17], [7.16, 4.13, 23.23], [7.15, 4.14, 25.66], [5.39, 5.2, 26.74], [3.58, 8.27, 6.68], [5.37, 7.23, 7.76], [5.37, 7.23, 10.2], [3.58, 8.26, 11.28], [5.37, 7.23, 14.43], [3.58, 8.26, 15.51], [3.58, 8.26, 17.94], [5.37, 7.23, 19.02], [3.58, 8.26, 22.17], [5.37, 7.24, 23.25], [5.38, 7.26, 25.69], [3.57, 8.27, 26.76], [1.84, 0.57, 45.16], [1.07, 2.78, 44.62], [3.37, 2.35, 43.16], [1.84, 0.57, 41.77], [1.07, 2.79, 41.15], [1.84, 0.57, 39.39], [1.07, 2.78, 38.78], [3.37, 2.34, 37.37], [1.84, 0.57, 35.96], [1.07, 2.78, 35.35], [1.84, 0.57, 33.65], [1.09, 2.75, 32.98], [3.33, 2.26, 31.51], [1.83, 0.56, 30.06], [1.1, 2.85, 29.47], [-1.23, 3.22, 45.16], [-2.0, 5.43, 44.62], [0.31, 5.01, 43.16], [-1.23, 3.22, 41.77], [-1.99, 5.44, 41.15], [-1.23, 3.23, 39.39], [-1.99, 5.44, 38.78], [0.3, 5.0, 37.37], [-1.23, 3.23, 35.96], [-2.0, 5.44, 35.35], [-1.26, 3.19, 33.54], [-2.01, 5.4, 32.94], [0.36, 4.78, 31.59], [-1.1, 3.26, 30.19], [-2.0, 5.46, 29.88], [3.37, 8.54, 45.16], [7.97, 1.45, 44.62], [-0.46, 1.02, 43.16], [3.37, 8.54, 41.77], [7.97, 1.46, 41.15], [3.37, 8.54, 39.39], [7.97, 1.46, 38.78], [-0.46, 1.01, 37.37], [3.37, 8.54, 35.96], [7.97, 1.46, 35.35], [3.33, 8.55, 33.42], [7.9, 1.51, 32.93], [-0.19, 1.01, 31.51], [3.48, 8.51, 30.23], [8.03, 1.44, 29.94], [6.44, 5.88, 45.16], [5.67, 8.09, 44.62], [-2.76, 7.66, 43.16], [6.44, 5.88, 41.77], [5.67, 8.1, 41.15], [6.44, 5.88, 39.39], [5.67, 8.1, 38.78], [-2.76, 7.65, 37.37], [6.44, 5.88, 35.96], [5.67, 8.1, 35.35], [6.49, 5.92, 33.6], [5.73, 8.12, 32.97], [-2.77, 7.87, 31.53], [6.36, 5.85, 30.13], [5.63, 8.06, 29.53], [5.67, 1.9, 45.16], [4.91, 4.11, 44.62], [7.21, 3.68, 43.16], [5.67, 1.9, 41.77], [4.91, 4.11, 41.15], [5.67, 1.9, 39.39], [4.91, 4.11, 38.78], [7.2, 3.67, 37.37], [5.67, 1.9, 35.96], [4.9, 4.11, 35.35], [5.67, 1.91, 33.59], [4.96, 4.15, 32.97], [7.09, 3.72, 31.7], [5.62, 1.85, 30.15], [4.88, 4.06, 29.62], [-0.46, 7.21, 45.16], [-1.23, 9.42, 44.62], [1.07, 8.99, 43.16], [-0.46, 7.21, 41.77], [4.14, 0.13, 41.15], [-0.46, 7.21, 39.39], [4.14, 0.13, 38.78], [1.07, 8.98, 37.37], [-0.46, 7.21, 35.96], [4.14, 0.13, 35.35], [-0.46, 7.15, 33.54], [4.11, 0.13, 32.99], [0.77, 9.04, 31.55], [-0.5, 7.36, 30.16], [4.14, 0.14, 29.41], [2.61, 4.55, 45.16], [1.84, 6.76, 44.62], [4.14, 6.33, 43.16], [2.6, 4.55, 41.77], [1.84, 6.77, 41.15], [2.61, 4.55, 39.39], [1.84, 6.77, 38.78], [4.14, 6.32, 37.37], [2.61, 4.55, 35.96], [1.84, 6.77, 35.35], [2.63, 4.58, 33.55], [1.81, 6.73, 32.94], [4.34, 6.31, 31.56], [2.58, 4.51, 30.16], [1.86, 6.79, 29.88]], "largest_force_eV_per_A": 0.058}, "notes_on_the_results": {"warnings": ["In the slab of La₂O₃, the elements' potentials have shifted from the bulk's by amounts that differ by 0.26 eV, and their mean places its edges."]}, "run_times": ["structure search with the learned potential PET-MAD and D3 (213 atoms): 635 s on 16 vCPUs (AMD EPYC).", "r²SCAN+rVV10 potentials and edges of a bulk crystal in our DFT code, 2 runs (5 to 8 atoms): 5 to 6 s each on 16 vCPUs (AMD EPYC).", "HSE06 band edges of a bulk crystal in our DFT code, 2 runs (5 to 8 atoms): 5 to 7 s each on 16 vCPUs (AMD EPYC).", "r²SCAN+rVV10 relaxation of a slab in our DFT code, 3 runs (105 to 213 atoms): 26 to 2,605 s each on 16 vCPUs (AMD EPYC, Intel Xeon).", "r²SCAN+rVV10 single point of a slab in our DFT code, 3 runs (105 to 213 atoms): 24 to 239 s each on 16 vCPUs (AMD EPYC, Intel Xeon)."]}